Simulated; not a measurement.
{"formula": "PtB2S4O16", "space_group": "P-1", "property": "Bader charges", "method": {"name": "r²SCAN+rVV10, with Bader's analysis of the density", "program": "our DFT code", "known_error": "In our tests on over 100 crystals, our DFT code's and VASP's mean charges of an element differed by 0.01 e in the median, and by about 0.3 e at most, in perchlorates, where our DFT code's match a calculation with all the electrons."}, "notes": ["Sites are numbered by element in the order of the structure's list, and are given only where an element's atoms differ by 0.05 e or more.", "A Bader charge is not an oxidation state: in a salt it's usually smaller, and in an alloy it also counts how the atoms share the space.", "Our own script averages the atoms' charges, and gives any maximum of the density on a bond between two like atoms of a non-metal or metalloid to those atoms.", "The values leave out spin–orbit coupling.", "The remaining notes are on the crystal's structure and ground state.", "In our tests on compounds of Rh, Ir, Pd, Pt or Au with oxygen or a halogen, the gap in r²SCAN+rVV10 was typically 30 to 50% narrower than HSE06's, which may itself be too wide.", "With spin–orbit coupling a gap in r²SCAN+rVV10 is usually too narrow, so it needn't be nearer the real one than the gap without."], "caution": "The crystal's structure or ground state is in some doubt; see the notes after the results.", "values": {"mean_charges_e": {"Pt": 1.08, "B": 2.46, "S": 4.04, "O": -1.39}, "charges_of_unlike_sites_e": {"O1": -1.28, "O2": -1.47, "O3": -1.26, "O4": -1.48, "O5": -1.46, "O6": -1.46, "O7": -1.34, "O8": -1.34}, "mean_basin_volumes_Å3": {"Pt": 20.6, "B": 1.1, "S": 3.6, "O": 14.8}}, "structure": {"cell": {"a": 5.354, "b": 7.218, "c": 7.866, "alpha": 73.12, "beta": 82.62, "gamma": 98.62}, "sites": [["Pt", "1a", 0, 0, 0], ["B", "2i", 0.0966, 0.2844, 0.4789], ["S", "2i", 0.0713, 0.4258, 0.7651], ["S", "2i", 0.2674, 1.031, 0.3193], ["O", "2i", 0.064, 0.0878, 0.2146], ["O", "2i", 0.1113, 0.4421, 0.3099], ["O", "2i", 0.1184, 0.749, 0.1127], ["O", "2i", 0.1704, 0.8197, 0.4523], ["O", "2i", 0.2068, 0.3709, 0.6076], ["O", "2i", 0.2757, 0.1589, 0.4433], ["O", "2i", 0.2608, 0.515, 0.8416], ["O", "2i", 0.5144, 1.0416, 0.2263]], "relaxed_in": "r²SCAN+rVV10", "starting_structure": "a guess, made by putting other elements into another crystal's structure, and relaxing or resizing it with learned potentials"}, "ground_state": {"method": "r²SCAN+rVV10", "program": "our DFT code", "energy_above_hull_meV_per_atom": 6, "magnetic_order": "none"}, "notes_on_the_results": {"notes": ["The basins leave out 3% of the cell, where the density is under 0.001 electrons per bohr³.", "The remaining notes are on the crystal's structure and ground state.", "The crystal's relaxation moved far from the starting structure."]}, "run_times": {"this_property": ["Our DFT code, r²SCAN+rVV10 single point with Bader charges (23 atoms, 140 k-points): 23 s on 16 vCPUs (AMD EPYC)."]}}